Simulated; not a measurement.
{"formula": "FrAg5Cl6", "space_group": "C2/m", "property": "Bader charges", "method": {"name": "r²SCAN+rVV10, with Bader's analysis of the density", "program": "our DFT code", "known_error": "In our tests on over 100 crystals, our DFT code's and VASP's mean charges of an element differed by 0.01 e in the median, and by about 0.3 e at most, in perchlorates, where our DFT code's match a calculation with all the electrons."}, "notes": ["A Bader charge is not an oxidation state: in a salt it's usually smaller, and in an alloy it also counts how the atoms share the space.", "Our own script averages the atoms' charges, and gives any maximum of the density on a bond between two like atoms of a non-metal or metalloid to those atoms.", "The values leave out spin–orbit coupling.", "The remaining notes are on the crystal's structure and ground state.", "Nearly all the compounds of Fr from which the hull is built are copies of like elements' compounds, so a missing competing phase is likelier than usual.", "r²SCAN+rVV10 puts Cu's and Ag's filled d levels too high, so such a compound's gap is typically 1 to 2 eV too narrow, and can close."], "structure": {"cell": {"a": 7.654, "b": 11.443, "c": 7.139, "beta": 107.76}, "sites": [["Fr", "2a", 0, 0, 0], ["Ag", "2d", 0, 0.5, 0.5], ["Ag", "4g", 0, 0.3533, 0], ["Ag", "4h", 0, 0.1596, 0.5], ["Cl", "4i", 0.2453, 0, 0.6762], ["Cl", "8j", 0.1636, 0.3156, 0.7558]], "relaxed_in": "r²SCAN+rVV10", "starting_structure": "a guess, made by putting other elements into another crystal's structure, with its cell estimated from like compounds, by learned potentials and a fit to DFT's volumes"}, "values": {"mean_charges_e": {"Fr": 0.86, "Ag": 0.58, "Cl": -0.63}, "mean_basin_volumes_Å3": {"Fr": 37.3, "Ag": 21.1, "Cl": 25.8}}, "ground_state": {"method": "r²SCAN+rVV10", "program": "our DFT code", "energy_above_hull_meV_per_atom": 60, "magnetic_order": "none"}, "run_times": {"this_property": ["Our DFT code, r²SCAN+rVV10 single point with Bader charges (12 atoms, 150 k-points): 14 s on 16 vCPUs (AMD EPYC)."]}}